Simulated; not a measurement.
{"formula": "FeTa2S5", "space_group": "Cmcm", "property": "altermagnetism and spin splitting", "method": {"name": "r²SCAN+rVV10", "program": "dft", "known_error": "Its classing of a given order agreed with a second analysis for all 137 antiferromagnets in our tests, so it is as sure as the calculated order and structure."}, "notes": ["The values leave out spin–orbit coupling.", "The remaining notes are on the crystal's structure and ground state.", "r²SCAN+rVV10 can give a metal moments that are too large, or that the real one lacks, and can choose the wrong order."], "caution": "The crystal's structure or ground state is in some doubt; see the notes after the results.", "values": {"is_altermagnet": false, "largest_spin_moment_within_a_sphere_μB": 1.98}, "structure": {"cell": {"a": 3.374, "b": 12.4, "c": 15.11}, "sites": [["Fe", "4c", 0, 0.1869, 0.25], ["Ta", "8f", 0, 0.281, 0.6055], ["S", "4c", 0, 0.8106, 0.25], ["S", "8f", 0, 0.0802, 0.1328], ["S", "8f", 0, 0.3506, 0.0517]], "relaxed_in": "r²SCAN+rVV10", "starting_structure": "a guess, made by putting other elements into another crystal's structure, and relaxing or resizing it with learned potentials"}, "ground_state": {"method": "r²SCAN+rVV10", "program": "dft", "energy_above_hull_meV_per_atom": 60, "magnetic_order": "antiferromagnetic"}, "notes_on_the_results": {"notes": ["In the calculated order, spins are opposed in all of the Fe–Fe pairs at 3.37 Å. The real crystal's pattern can be another.", "It isn't an altermagnet, since a translation takes one spin's atoms to the other's, which makes the two spins' bands the same at every k-point. None of the orders that were searched is one.", "The remaining notes are on the crystal's structure and ground state.", "The ground state's bands, in r²SCAN+rVV10, touch or overlap only slightly, and that functional can close a real gap."]}}